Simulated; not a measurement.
{"formula": "Rb5Ni2O4", "space_group": "P-1", "property": "Bader charges", "method": {"name": "r²SCAN, with Bader's analysis of the density", "program": "our DFT code", "known_error": "In our tests on over 100 crystals, our DFT code's and VASP's mean charges of an element differed by 0.01 e in the median, and by about 0.3 e at most, in perchlorates, where our DFT code's match a calculation with all the electrons."}, "notes": ["Sites are numbered by element in the order of the structure's list, and are given only where an element's atoms differ by 0.05 e or more.", "A Bader charge is not an oxidation state: in a salt it's usually smaller, and in an alloy it also counts how the atoms share the space.", "Our own script averages the atoms' charges, and gives any maximum of the density on a bond between two like atoms of a non-metal or metalloid to those atoms.", "The remaining notes are on the crystal's structure and ground state.", "r²SCAN can choose the wrong magnetic order, or give one to a crystal that really has none."], "caution": "The crystal's structure or ground state is in some doubt; see the notes after the results.", "values": {"mean_charges_e": {"Rb": 0.79, "Ni": 0.59, "O": -1.29}, "charges_of_unlike_sites_e": {"Ni1": 0.36, "Ni2": 0.82, "O1": -1.31, "O2": -1.3, "O3": -1.29, "O4": -1.24}, "mean_basin_volumes_Å3": {"Rb": 26.9, "Ni": 20.6, "O": 18.0}}, "structure": {"cell": {"a": 7.024, "b": 9.188, "c": 9.47, "alpha": 61.13, "beta": 89.49, "gamma": 70.78}, "sites": [["Rb", "2i", 0.1042, 0.0653, 0.2207], ["Rb", "2i", 0.0899, 0.6679, 0.2215], ["Rb", "2i", 0.2764, 0.4424, 0.982], ["Rb", "2i", 0.372, 0.8631, 0.6304], ["Rb", "2i", 0.3864, 0.3283, 0.6191], ["Ni", "2i", 0.0109, 0.7112, 0.5732], ["Ni", "2i", 0.3698, 0.9265, 0.9667], ["O", "2i", 0.2026, 0.2855, 0.3289], ["O", "2i", 0.2284, 0.7052, 0.4809], ["O", "2i", 0.3098, 0.7598, 0.9559], ["O", "2i", 0.3326, 0.138, 0.9569]], "relaxed_in": "r²SCAN", "starting_structure": "a guess, made by putting other elements into another crystal's structure, and relaxing or resizing it with learned potentials"}, "ground_state": {"method": "r²SCAN", "program": "our DFT code", "energy_above_hull_meV_per_atom": 23, "magnetic_order": "ferromagnetic", "kind_of_order_is_decided_in_this_method": false}, "notes_on_the_results": {"notes": ["The remaining notes are on the crystal's structure and ground state.", "The magnetic order is undecided, since the lowest states are too close to rank with confidence.", "Without a U, the gap in r²SCAN of a compound with moments on an open d shell can be several times too narrow."]}, "run_times": {"this_property": ["Our DFT code, r²SCAN single point with Bader charges (22 atoms, 288 k-points, spin-polarised): 8.6 min on 16 vCPUs (Intel Xeon)."]}}